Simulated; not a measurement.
{"film": "amorphous In–Zn oxide (In:Zn = 2:1)", "defect": "an added O₂ molecule", "series": "O₂ molecules in amorphous In–Zn oxide (In:Zn = 2:1), from site to site", "method": "Plane-wave PAW DFT in our DFT code, at the one k-point (¼, ¼, ¼) and at the film's own fixed lattice. r²SCAN found the structures, with the middle of a smooth cutoff at 330 eV in the searches and then at 540 eV. HSE06, DD-PBE0 and HISS are single points at those structures, at 510 eV. DD-PBE0 has 1/ε∞ = 0.246 of exact exchange, by the film's calculated ε∞, and HISS is a double range-separated hybrid. An even number of electrons was relaxed without spin, and then tested for a lower magnetic state in r²SCAN, but not in the hybrids. \"HSE06, relaxed\" is no single point, but has each structure converged again in HSE06. At each charge DFT relaxed starting structures about the site. Where a first round of those gave a form of the wanted sort, with an even number of electrons, a learned potential proposed more. The lowest form of that sort was taken, which needn't be the lowest in the cell. Where hops were searched, it then settled, step by step, into any lower minimum that it reaches with its charge kept, either over less than 0.2 eV or, if that minimum is no hop away, by a way no higher than its lowest hop. The film wasn't annealed about it. The two added O stay bonded: as a molecule at 0, a superoxide at −1 and a peroxide at −2. Unlike other even forms, the molecule was relaxed with spin, as a triplet, and has to keep at least 1.4 of its spin of 2 on its own atoms. Two separate added O may lie lower, and so may the charge −4, as two oxide ions. The first starts lay within about 3.5 Å of the chosen O, and were followed wherever they relaxed to. No dispersion correction was added, which would lower a molecule's energy in the film. Its turning and rattling are treated as harmonic vibrations, which is crude in a wide void. A hop moves the defect by over 1.5 Å, or changes which anions are bonded to each other. It keeps its charge all the way, and in r²SCAN has a barrier back of at least 0.15 eV. Ways on which the charge leaves for a band weren't aimed at, and don't count. A hop may only cross the void that it's in, and leaving that can take several times as much, so the lowest doesn't show how mobile it is. It starts beside its cell's widest void, so the barriers to leaving that are probably higher than those between narrower places. Only the triplet's moves to other voids were aimed at, and at most sites only to those in which the molecule has at least 1.6 of its spin. That shuts out narrow voids, and any where it shares its spin with the film's O. A way counts if it keeps 1.4 at every minimum, though it may have less at a saddle. Splitting, or bonding to the film's O as a singlet, may be easier. A hop's barrier is r²SCAN's highest saddle over the start, with no zero-point energy or correction for images. Where it has several, those within 0.1 eV of that one were tested too, and some lower ones, as where its prefactor is large. Its rate adds the waiting time over any of them that lengthens the wait by a quarter or more in some method. An untested one may still be the slowest. A rate is along that one way, and counts no time in any minimum but the start. A hop's end may fall further. A single hop may be undone, so these aren't the activation energies of diffusion. Climbing-image nudged elastic bands (NEBs) ran towards the likeliest neighbouring minima. A saddle was sought at each hump, and any that converged was relaxed down both sides, until saddles, or NEBs with no hump, joined the two ends, or a few rounds had run. The lowest hops found are given, with each sort of end in turn. Rates are from harmonic transition-state theory with quantum modes and no thermal expansion, times Skodje and Truhlar's tunnelling factor for a parabolic barrier. A prefactor is one saddle's rate divided by exp(−barrier/kT), so it includes the zero-point energy, which the barrier leaves out. Every method's rate has r²SCAN's prefactor, in which any other mode within 15 cm⁻¹ of zero counts as 15. The modes are the whole cell's, at the lower cutoff. Structures and charges are r²SCAN's. A way that was still unjoined after a few rounds of NEBs was dropped, unless those put it under every joined hop, in which case more were run. In, Ga and Zn count as bonded to O, F or N within 2.65, 2.35 and 2.5 Å, and to Cl within 0.35 more. Two anions are bonded within 2.1 Å, or 2.3 with Cl. A metal's count of O leaves out an added O₂. Its bond to O is broken or made if it passes that length by 0.15 Å on both sides.", "film's_making": "The film is modelled by 8 cubic, periodic and stoichiometric cells of 168 atoms, with no surface and no hydrogen of their own. A learned potential cooled each from a melt, at 30 K/ps from 1,900 to 700 K, at no pressure. Most compositions were cooled more slowly, but those like this one then tend to crystallise. r²SCAN relaxed the cells to zero pressure, though a cube keeps a shear stress of about 1 GPa, and aged them: it put a vacancy (neutral, and +2) or a proton at each O, or a hydride beside each metal atom, relaxed, undid that and relaxed again, and kept any form that was over 0.04 eV lower with no O–O or metal–metal bond. A wider search can still find lower ones. A sputtered or ALD film isn't made so, and its structure may differ.", "known_errors": "At 14 sites of seven such defects in two compositions, r²SCAN's search was repeated with about twice the starts and paths. Two, of F and Cl in an O's place, found lower starts and hadn't ended. Of the others' 14 lowest barriers, eight stayed within 0.05 eV, and six fell, by 3 to 23%, so a lower hop is often missed. Converged again in cells four times as large, in r²SCAN at the lower cutoff, 13 barriers moved by 0.06 eV (root mean square; 4% of their mean), and one of them by about 20%. Another, which moves 26 atoms, didn't converge there. At the same structures, 94 r²SCAN barriers, none of them O₂'s, differed in VASP by 0.05 eV (root mean square; 4% of their mean), and the oxide ion's by 9%. Against the RPA at the same structures, 131 barriers of F, Cl, N₂ and the oxide ion differed by 8% in r²SCAN, 4% in HSE06, 5% in DD-PBE0 and 14% in HISS (root mean squares, over their mean of 1.3 eV). These defects' prefactors weren't tested, and nor was the harmonic approximation.", "lab_check": "We know of no measured barrier or rate that is surely this defect's, so these values are unchecked.", "cell": {"atoms": "In48 Zn24 O96", "side_Å": 12.98, "film's_density_g/cm³": 6.48}, "site": "cell 5, site 146, an O that was chosen beside its cell's widest void", "charges": [{"charge": "0", "start": {"it_is": "a triplet O₂ molecule", "bonds": ["O–O at 1.233 Å"], "its_anions": [{"atom": "O", "its_metals_(and_how_many_O_each_has)": "Zn at 2.20 Å (4 O)", "Bader_charge_e": -0.15, "spin": 0.78}, {"atom": "O", "its_metals_(and_how_many_O_each_has)": "Zn at 2.22 Å (4 O)", "Bader_charge_e": -0.12, "spin": 0.83}]}, "other_charges'_lowest_forms,_with_electrons_at_the_conduction_edge": {"−1": {"away_Å": 5.2, "over_this_start,_with_that_move_but_no_barrier_eV": {"r²SCAN": -0.51, "HSE06": -0.79, "DD-PBE0": -1.08, "HISS": -1.39, "HSE06, relaxed": -0.87}}, "−2": {"away_Å": 5.3, "over_this_start,_with_that_move_but_no_barrier_eV": {"r²SCAN": -0.93, "HSE06": -1.53, "DD-PBE0": -2.1, "HISS": -2.63, "HSE06, relaxed": -1.53}}}, "search": "12 relaxations at neighbouring places, 4 NEBs and 4 saddles, some of which may be the same", "hops": "None with a converged saddle, and its charge and spin kept all the way, was found within about 3.5 eV, which doesn't show that there is none.", "notes": ["r²SCAN's search found a way at about 1.00 eV on which its charge or spin doesn't stay in place, and which isn't counted.", "In r²SCAN, HSE06, DD-PBE0, HISS and relaxed HSE06, another charge's lowest form lies under this one, so it may sooner change its charge in a film that has free electrons. Doing so in place may take more."]}], "note_on_the_runs": "A run of rough relaxations has up to four, with the time of all and the steps of the longest.", "run_times": ["rough r²SCAN relaxations of a search, in our DFT code, 3 runs (170 atoms): 993 to 2,067 s each on 8 vCPUs (AMD EPYC 9755).", "rough r²SCAN bands, with their saddles and descents, in our DFT code, 4 runs (170 atoms): 4,895 to 16,973 s each on 8 vCPUs (AMD EPYC 9755, Intel Xeon)."]}